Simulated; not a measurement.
{"formula": "TaNb12Bi3", "space_group": "Pmmm", "property": "Bader charges", "method": {"name": "r²SCAN, with Bader's analysis of the density", "program": "our DFT code", "known_error": "In our tests on over 100 crystals, our DFT code's and VASP's mean charges of an element differed by 0.01 e in the median, and by about 0.3 e at most, in perchlorates, where our DFT code's match a calculation with all the electrons."}, "notes": ["Sites are numbered by element in the order of the structure's list, and are given only where an element's atoms differ by 0.05 e or more.", "A Bader charge is not an oxidation state: in a salt it's usually smaller, and in an alloy it also counts how the atoms share the space.", "Our own script averages the atoms' charges, and gives any maximum of the density on a bond between two like atoms of a non-metal or metalloid to those atoms.", "Electrons between the atoms, as in an electride, count as an atom's unless the density has a maximum there.", "The values leave out spin–orbit coupling."], "structure": {"cell": {"a": 5.339, "b": 5.343, "c": 10.671}, "sites": [["Ta", "1a", 0, 0, 0], ["Nb", "2k", 0.2408, 0.5, 0], ["Nb", "2l", 0.2513, 0.5, 0.5], ["Nb", "2s", 0.5, 0, 0.1189], ["Nb", "2s", 0.5, 0, 0.3739], ["Nb", "4u", 0, 0.2433, 0.2444], ["Bi", "1c", 0, 0, 0.5], ["Bi", "2t", 0.5, 0.5, 0.2488]], "relaxed_in": "r²SCAN", "starting_structure": "a guess, made by putting other elements into another crystal's structure, and relaxing or resizing it with learned potentials"}, "values": {"mean_charges_e": {"Ta": -0.22, "Nb": 0.27, "Bi": -1.0}, "charges_of_unlike_sites_e": {"Nb1": 0.25, "Nb2": 0.32, "Nb3": 0.23, "Nb4": 0.3, "Nb5": 0.25, "Bi1": -0.96, "Bi2": -1.02}, "mean_basin_volumes_Å3": {"Ta": 19.6, "Nb": 17.6, "Bi": 24.4}}, "ground_state": {"method": "r²SCAN", "program": "our DFT code", "energy_above_hull_meV_per_atom": 0, "magnetic_order": "none"}, "run_times": {"this_property": ["Our DFT code, r²SCAN single point with Bader charges (16 atoms, 294 k-points): 26 s on 16 vCPUs (AMD EPYC)."]}}